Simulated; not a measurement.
{"material": "Pbam Ca₂SnO₄(010) on I-42d AgGaSe₂(101)", "family": "junctions of semiconductors and insulators", "design": {"substrate": "AgGaSe2", "film": "Ca2SnO4", "fit": 1}, "method": "One abrupt interface between two stoichiometric slabs in vacuum, at 0 K, with the film strained to the substrate. Indices are on the axes of each space group's standard setting. Each crystal was relaxed beforehand in r²SCAN+rVV10 in VASP. The learned potential PET-MAD ranked its faces and endings, and with D3 chose the arrangement, and but for magnetic metals and some other magnets set the film's thinning and inner displacements and each slab's far face, which DFT holds as they are. r²SCAN+rVV10 in our DFT code (PAW, 480 eV, dipole correction) relaxed up to 6 Å on each side of the interface, and the same atoms of each slab alone, for up to three pairs of endings. The values are those of the pair with the highest work of separation less the cost of its two cuts, which is the potential's less what the bare slabs gain in DFT. Band edges are those of the unstrained bulk crystals in HSE06, plus any spin–orbit shift from r²SCAN in VASP, lined up by the atoms' potentials in each slab's middle, and followed to the interface along any field there.", "check_against_measurements": {"summary": "The valence offsets were compared with published measurements on 103 pairs, whatever face was measured, and the conduction offsets on 40, many of them derived from measured gaps. They were 0.91 and 0.93 eV off (root mean square). Half of the valence offsets were within 0.38 eV, but 19 missed by over 1 eV, and the worst by 3.9 eV. Sorted afterwards, those with a face that is said to be made neutral by a partly filled plane, or with a warning of a field, did no better than predicting no change, and those with a gap of over 6 eV were about 1.2 eV off. The work and the dipole are unchecked. About a fifth of the library was added after this comparison: most of its magnets, ordered alloys and semimetals, every crystal of over 24 atoms, and those with Pr, Nd or a noble gas.", "properties": {"valence offset": {"bar": "missed, with a mean error in a change of 0.92 eV, against a bar of 0.35 and 1.76 for predicting no change", "least_change_taken_as_resolved": "0.95 eV"}, "conduction offset": {"bar": "missed, with a mean error in a change of 0.70 eV, against a bar of 0.35 and 1.42 for predicting no change", "least_change_taken_as_resolved": "0.95 eV"}}}, "known_limit": "Our DFT code often warns that a k-mesh, which is shifted off Γ, lacks the crystal's symmetry. For 107 bulk crystals with that warning, the HSE06 gaps were within 0.1 eV of VASP's. Its effect on the slabs is untested.", "warnings": ["Nothing tests how far the two crystals would react in time, or whether this interface could be grown. Other faces, endings or oxygen contents can give very different values."], "caution": "Some of these results are doubtful; see the notes after them.", "substrate": {"formula": "AgGaSe2", "space_group": "I-42d", "lattice_lengths_A": [5.982, 5.982, 10.955], "face": "(101)", "cells_in_the_ending": 1, "outer_planes_before_relaxing": "Ag, Se at 0.7 Å, Ag at 1.3 Å, Se at 2.1 Å", "on_the_relaxed_bare_face": "each element's outermost atom lies at a depth of 0.0 Å for Se, 0.5 Å for Ag and 2.2 Å for Ga", "hse06_gap_eV": 1.39, "r2scan_rvv10_gap_without_spin_orbit_coupling_eV": 0.83, "spin_orbit_coupling_included": true, "bare_ionisation_energy_eV": 5.78, "bare_electron_affinity_eV": 4.39}, "film": {"formula": "Ca2SnO4", "space_group": "Pbam", "lattice_lengths_A": [5.748, 9.68, 3.268], "face": "(010)", "cells_in_the_ending": 1, "outer_planes_before_relaxing": "CaO, CaO at 1.3 Å, O at 2.6 Å", "on_the_relaxed_bare_face": "each element's outermost atom lies at a depth of 0.0 Å for O, 0.0 Å for Ca and 2.9 Å for Sn", "note": "The lattice lengths are the unstrained crystal's, and the bare levels the strained film's.", "hse06_gap_eV": 4.47, "r2scan_rvv10_gap_without_spin_orbit_coupling_eV": 3.46, "spin_orbit_coupling_included": true, "bare_ionisation_energy_eV": 6.09, "bare_electron_affinity_eV": 1.61}, "fit": "4 cells of Ca₂SnO₄(010) on 2 of AgGaSe₂(101), with [100] along [010], in 74.7 Å² and 192 atoms; the film is strained by +4.1% and −4.5% in the plane and +0.4% along its normal", "values": {"valence_offset_eV": -2.64, "conduction_offset_eV": 0.44, "work_of_separation_J_per_m2": 0.88, "shortest_distance_across_A": 2.12, "interface_dipole_eV": -2.34, "alignment": "straddling (type I), with the lower conduction edge in AgGaSe₂ and the higher valence edge in AgGaSe₂"}, "standard_errors": {"work_of_separation_J_per_m2": 0.02, "valence_offset_eV": 0.47, "conduction_offset_eV": 0.47, "interface_dipole_eV": 0.37, "shortest_distance_across_A": 0.14}, "definitions": {"valence_offset_eV": "The film's valence edge less the substrate's.", "conduction_offset_eV": "The film's conduction edge less the substrate's.", "work_of_separation_J_per_m2": "The energy to part the interface into two relaxed slabs, with the film still strained.", "shortest_distance_across_A": "The shortest distance between an atom of the substrate and one of the film.", "interface_dipole_eV": "How far joining raises the film's levels against the substrate's, from where a common vacuum level puts them.", "standard_errors": "Rough allowances for tied endings, a field in a slab, charge in r²SCAN's bands or a semimetal's gap on the k-mesh. They aren't statistical, and leave out the method's own error."}, "search": ["the learned potential PET-MAD, with D3's dispersion, relaxed 120 placings of 6 pairs of endings, and has a work of separation of 0.91 J/m² for this one", "AgGaSe₂ ends, before relaxing and in one cell of its face, in Ag, Se at 0.7 Å, Ag at 1.3 Å, Se at 2.1 Å", "Ca₂SnO₄ ends, before relaxing and in one cell of its face, in CaO, CaO at 1.3 Å, O at 2.6 Å"], "other_endings": ["in the same DFT with AgGaSe₂ ending in Se, Ga at 0.5 Å, Se at 1.2 Å, Ga at 1.8 Å, which ranks 0.04 J/m² behind: valence offset −1.70 eV, conduction offset +1.38 eV, dipole −1.60 eV and work of separation 0.83 J/m², with a bare ionisation energy of 5.98 eV for AgGaSe₂ and O–Ga nearest across (its joined cell's furthest atom, of Ga, moved 1.21 Å; less sure, for a rearranged joined cell)", "in the same DFT with AgGaSe₂ ending in Se, Ga at 0.5 Å, Se at 1.2 Å, Ga at 1.8 Å and Ca₂SnO₄ ending in O, Sn at 0.5 Å, O at 1.0 Å, CaO at 2.3 Å, which ranks 0.23 J/m² behind: valence offset −1.90 eV, conduction offset +1.19 eV, dipole +0.19 eV and work of separation 0.65 J/m², with a bare ionisation energy of 5.98 eV for AgGaSe₂, a bare ionisation energy of 8.07 eV for Ca₂SnO₄ and O–Ga nearest across (its joined cell's furthest atom, of Ga, moved 1.07 Å)", "another pair of endings ties with the first, in this ranking or in the potential's alone, so its values could have come first"], "bonding": "shortest distance across 2.12 Å (O–Ag, the film's atom first); contacts within 1.17 times their covalent radii and 0.7 Å of both atoms' shortest: O–Ag 5.4 per nm² at 2.12–2.39 Å, Ca–Se 5.4 per nm² at 2.82–3.38 Å, Ca–Ag 1.3 per nm² at 3.04 Å", "structure": {"cell_A": [[5.982, 0.0, 0.0], [0.0, 12.482, 0.0], [0.0, 0.0, 60.48]], "symbols": "Se Ga Se Ga Se Ag Se Ag Se Ga Se Ga Se Ag Se Ag Se Ga Se Ga Se Ag Se Ag Se Ga Se Ga Se Ag Se Ag Se Ga Se Ga Se Ag Se Ag Se Ga Se Ga Se Ag Se Ag Se Ga Se Ga Se Ag Se Ag Se Ga Se Ga Se Ag Se Ag Se Ga Se Ga Se Ag Se Ag Se Ga Se Ga Se Ag Se Ag O Sn O Ca O O Ca O Sn O Ca O O Ca O Sn O Ca O O Ca O Sn O Ca O O Ca O Sn O Ca O O Ca O Sn O Ca O O Ca O Sn O Ca O O Ca O Sn O Ca O O Ca O Sn O Ca O O Ca O Sn O Ca O O Ca O Sn O Ca O O Ca O Sn O Ca O O Ca O Sn O Ca O O Ca O Sn O Ca O O Ca O Sn O Ca O O Ca O Sn O Ca O O Ca", "substrate_atoms": 80, "positions_from_the_learned_potential_A": [[4.58, 3.97, 7.82], [5.63, 5.73, 8.91], [1.62, 1.6, 8.64], [2.99, 3.38, 9.5], [1.63, 5.36, 10.13], [0.16, 1.22, 10.8], [4.27, 2.93, 11.52], [5.98, 4.85, 12.14], [1.5, 0.62, 12.99], [2.99, 2.45, 13.49], [1.68, 4.37, 14.14], [5.98, 0.05, 14.8], [4.49, 1.88, 15.3], [5.98, 3.88, 16.11], [4.3, 5.8, 16.77], [2.99, 1.48, 17.43], [1.5, 3.49, 18.24], [2.99, 5.32, 18.74], [4.67, 0.99, 19.39], [5.98, 2.91, 20.05], [4.49, 4.74, 20.54], [2.99, 0.51, 21.36], [1.31, 2.43, 22.02], [2.99, 4.34, 22.68], [4.49, 0.11, 23.49], [5.98, 1.94, 23.99], [4.67, 3.86, 24.64], [5.98, 5.78, 25.3], [1.5, 1.37, 25.79], [2.99, 3.37, 26.61], [1.31, 5.29, 27.27], [0.1, 0.89, 27.97], [4.48, 2.89, 28.73], [5.98, 4.74, 29.24], [1.57, 0.24, 30.02], [2.87, 2.2, 30.43], [1.55, 4.19, 31.0], [4.89, 12.04, 32.72], [3.55, 1.85, 32.67], [5.73, 3.09, 32.4], [1.59, 10.21, 7.82], [2.64, 11.97, 8.91], [4.61, 7.84, 8.64], [0.0, 9.62, 9.5], [4.63, 11.6, 10.13], [3.15, 7.46, 10.8], [1.28, 9.18, 11.52], [2.99, 11.09, 12.14], [4.49, 6.86, 12.99], [5.98, 8.69, 13.49], [4.67, 10.61, 14.14], [2.99, 6.29, 14.8], [1.5, 8.12, 15.3], [2.99, 10.12, 16.11], [1.31, 12.04, 16.77], [5.98, 7.72, 17.43], [4.49, 9.73, 18.24], [5.98, 11.56, 18.74], [1.68, 7.23, 19.39], [2.99, 9.15, 20.05], [1.5, 10.98, 20.54], [5.98, 6.75, 21.36], [4.3, 8.67, 22.02], [5.98, 10.59, 22.68], [1.5, 6.35, 23.49], [2.99, 8.18, 23.99], [1.68, 10.1, 24.64], [2.99, 12.02, 25.3], [4.49, 7.61, 25.79], [5.98, 9.62, 26.61], [4.3, 11.53, 27.27], [3.24, 6.96, 28.06], [1.7, 9.06, 28.49], [2.99, 10.97, 29.21], [4.83, 6.68, 30.18], [0.42, 8.61, 30.43], [4.87, 10.53, 30.7], [5.19, 6.07, 32.62], [1.95, 8.48, 32.24], [4.55, 9.02, 32.92], [4.04, 10.43, 52.66], [5.18, 11.99, 52.02], [0.54, 10.43, 51.67], [2.57, 10.43, 50.49], [4.33, 11.99, 50.2], [1.35, 11.99, 49.21], [5.56, 10.43, 48.99], [3.5, 10.43, 47.75], [2.14, 11.99, 47.32], [0.79, 10.43, 46.84], [4.68, 10.41, 45.55], [2.92, 11.98, 45.43], [5.91, 11.98, 44.35], [1.69, 10.41, 44.23], [3.78, 10.43, 42.94], [5.13, 11.99, 42.46], [0.5, 10.43, 41.98], [2.58, 10.44, 40.69], [4.34, 12.0, 40.57], [1.36, 12.0, 39.5], [5.58, 10.44, 39.4], [3.47, 10.44, 38.1], [2.12, 12.0, 37.6], [0.75, 10.44, 37.18], [4.63, 10.47, 35.95], [2.86, 11.97, 35.68], [5.86, 11.98, 34.71], [1.42, 10.38, 34.59], [4.04, 1.07, 52.66], [5.18, 2.63, 52.02], [0.54, 1.07, 51.67], [2.57, 1.06, 50.49], [4.33, 2.63, 50.2], [1.35, 2.63, 49.21], [5.56, 1.06, 48.99], [3.5, 1.06, 47.75], [2.14, 2.63, 47.32], [0.79, 1.07, 46.84], [4.68, 1.05, 45.55], [2.92, 2.62, 45.43], [5.91, 2.62, 44.35], [1.69, 1.05, 44.23], [3.78, 1.07, 42.94], [5.13, 2.63, 42.46], [0.5, 1.07, 41.98], [2.58, 1.08, 40.69], [4.34, 2.64, 40.57], [1.36, 2.64, 39.49], [5.57, 1.08, 39.37], [3.49, 1.06, 38.06], [2.14, 2.64, 37.61], [0.78, 1.08, 37.15], [4.66, 1.1, 35.8], [2.91, 2.66, 35.73], [5.95, 2.67, 34.73], [1.5, 1.07, 34.67], [4.04, 4.19, 52.66], [5.18, 5.75, 52.02], [0.54, 4.19, 51.67], [2.57, 4.19, 50.49], [4.33, 5.75, 50.2], [1.35, 5.75, 49.21], [5.56, 4.18, 48.99], [3.5, 4.18, 47.75], [2.14, 5.75, 47.32], [0.79, 4.19, 46.84], [4.68, 4.17, 45.55], [2.92, 5.74, 45.43], [5.91, 5.74, 44.35], [1.69, 4.17, 44.23], [3.78, 4.19, 42.94], [5.13, 5.75, 42.46], [0.5, 4.19, 41.98], [2.58, 4.2, 40.69], [4.34, 5.76, 40.57], [1.35, 5.76, 39.51], [5.58, 4.2, 39.39], [3.49, 4.21, 38.09], [2.13, 5.75, 37.63], [0.78, 4.21, 37.15], [4.7, 4.18, 35.86], [2.86, 5.76, 35.69], [5.79, 5.74, 34.61], [1.56, 4.19, 34.61], [4.04, 7.31, 52.66], [5.18, 8.87, 52.02], [0.54, 7.31, 51.67], [2.57, 7.31, 50.49], [4.33, 8.87, 50.2], [1.35, 8.87, 49.21], [5.56, 7.31, 48.99], [3.5, 7.3, 47.75], [2.14, 8.87, 47.32], [0.79, 7.31, 46.84], [4.68, 7.29, 45.55], [2.92, 8.86, 45.43], [5.91, 8.86, 44.35], [1.69, 7.29, 44.23], [3.78, 7.31, 42.94], [5.13, 8.87, 42.46], [0.5, 7.31, 41.98], [2.58, 7.32, 40.69], [4.34, 8.88, 40.57], [1.34, 8.87, 39.51], [5.57, 7.31, 39.39], [3.47, 7.32, 38.09], [2.1, 8.88, 37.64], [0.75, 7.3, 37.16], [4.58, 7.31, 35.91], [2.83, 8.88, 35.73], [5.69, 8.88, 34.79], [1.39, 7.33, 34.76]], "relaxed_positions_A": [[4.58, 3.97, 7.82], [5.63, 5.73, 8.91], [1.62, 1.6, 8.64], [2.99, 3.38, 9.5], [1.63, 5.36, 10.13], [0.16, 1.22, 10.8], [4.27, 2.93, 11.52], [5.98, 4.85, 12.14], [1.5, 0.62, 12.99], [2.99, 2.45, 13.49], [1.68, 4.37, 14.14], [5.98, 0.05, 14.8], [4.49, 1.88, 15.3], [5.98, 3.88, 16.11], [4.3, 5.8, 16.77], [2.99, 1.48, 17.43], [1.5, 3.49, 18.24], [2.99, 5.32, 18.74], [4.67, 0.99, 19.39], [5.98, 2.91, 20.05], [4.49, 4.74, 20.54], [2.99, 0.51, 21.36], [1.31, 2.43, 22.02], [2.99, 4.34, 22.68], [4.49, 0.11, 23.49], [5.98, 1.94, 23.99], [4.67, 3.86, 24.64], [5.98, 5.78, 25.3], [1.5, 1.37, 25.79], [2.99, 3.37, 26.61], [1.31, 5.29, 27.27], [0.1, 0.88, 27.98], [4.49, 2.89, 28.74], [5.98, 4.74, 29.24], [1.57, 0.24, 30.02], [2.88, 2.21, 30.44], [1.56, 4.2, 31.01], [4.88, 12.02, 32.74], [3.56, 1.83, 32.68], [5.73, 3.09, 32.4], [1.59, 10.21, 7.82], [2.64, 11.97, 8.91], [4.61, 7.84, 8.64], [0.0, 9.62, 9.5], [4.63, 11.6, 10.13], [3.15, 7.46, 10.8], [1.28, 9.18, 11.52], [2.99, 11.09, 12.14], [4.49, 6.86, 12.99], [5.98, 8.69, 13.49], [4.67, 10.61, 14.14], [2.99, 6.29, 14.8], [1.5, 8.12, 15.3], [2.99, 10.12, 16.11], [1.31, 12.04, 16.77], [5.98, 7.72, 17.43], [4.49, 9.73, 18.24], [5.98, 11.56, 18.74], [1.68, 7.23, 19.39], [2.99, 9.15, 20.05], [1.5, 10.98, 20.54], [5.98, 6.75, 21.36], [4.3, 8.67, 22.02], [5.98, 10.59, 22.68], [1.5, 6.35, 23.49], [2.99, 8.18, 23.99], [1.68, 10.1, 24.64], [2.99, 12.02, 25.3], [4.49, 7.61, 25.79], [5.98, 9.62, 26.61], [4.3, 11.53, 27.27], [3.25, 6.97, 28.05], [1.7, 9.06, 28.49], [2.99, 10.97, 29.2], [4.83, 6.68, 30.18], [0.43, 8.59, 30.44], [4.89, 10.53, 30.69], [5.14, 6.05, 32.62], [1.97, 8.46, 32.24], [4.54, 9.02, 32.9], [4.04, 10.43, 52.66], [5.18, 11.99, 52.02], [0.53, 10.43, 51.68], [2.56, 10.43, 50.49], [4.32, 11.99, 50.2], [1.35, 11.99, 49.21], [5.56, 10.43, 49.0], [3.49, 10.43, 47.76], [2.13, 11.99, 47.32], [0.78, 10.43, 46.84], [4.68, 10.42, 45.55], [2.92, 11.98, 45.43], [5.91, 11.98, 44.35], [1.69, 10.41, 44.23], [3.77, 10.43, 42.94], [5.12, 11.99, 42.46], [0.5, 10.43, 41.98], [2.58, 10.44, 40.7], [4.34, 12.0, 40.58], [1.35, 12.0, 39.5], [5.57, 10.44, 39.4], [3.47, 10.44, 38.1], [2.12, 12.0, 37.6], [0.75, 10.44, 37.18], [4.63, 10.47, 35.94], [2.86, 11.97, 35.68], [5.86, 11.98, 34.71], [1.43, 10.38, 34.56], [4.04, 1.07, 52.66], [5.18, 2.63, 52.02], [0.53, 1.07, 51.68], [2.56, 1.07, 50.49], [4.32, 2.63, 50.2], [1.35, 2.63, 49.21], [5.56, 1.07, 49.0], [3.49, 1.06, 47.76], [2.13, 2.63, 47.32], [0.78, 1.07, 46.84], [4.68, 1.05, 45.55], [2.92, 2.62, 45.43], [5.91, 2.62, 44.35], [1.69, 1.05, 44.23], [3.77, 1.07, 42.94], [5.12, 2.63, 42.46], [0.5, 1.07, 41.98], [2.58, 1.08, 40.7], [4.34, 2.64, 40.58], [1.36, 2.64, 39.5], [5.57, 1.08, 39.37], [3.49, 1.07, 38.06], [2.14, 2.64, 37.62], [0.78, 1.08, 37.15], [4.66, 1.1, 35.79], [2.91, 2.66, 35.74], [5.95, 2.68, 34.75], [1.5, 1.08, 34.68], [4.04, 4.19, 52.66], [5.18, 5.75, 52.02], [0.53, 4.19, 51.68], [2.56, 4.19, 50.49], [4.32, 5.75, 50.2], [1.35, 5.75, 49.21], [5.56, 4.19, 49.0], [3.49, 4.18, 47.76], [2.13, 5.75, 47.32], [0.78, 4.19, 46.84], [4.68, 4.17, 45.55], [2.92, 5.74, 45.43], [5.91, 5.74, 44.35], [1.69, 4.17, 44.23], [3.77, 4.19, 42.94], [5.12, 5.75, 42.46], [0.5, 4.19, 41.98], [2.58, 4.2, 40.7], [4.34, 5.76, 40.58], [1.35, 5.76, 39.51], [5.58, 4.2, 39.39], [3.49, 4.21, 38.09], [2.13, 5.75, 37.62], [0.78, 4.21, 37.17], [4.71, 4.18, 35.87], [2.86, 5.75, 35.69], [5.79, 5.74, 34.62], [1.57, 4.18, 34.58], [4.04, 7.31, 52.66], [5.18, 8.87, 52.02], [0.53, 7.31, 51.68], [2.56, 7.31, 50.49], [4.32, 8.87, 50.2], [1.35, 8.87, 49.21], [5.56, 7.31, 49.0], [3.49, 7.31, 47.76], [2.13, 8.87, 47.32], [0.78, 7.31, 46.84], [4.68, 7.29, 45.55], [2.92, 8.86, 45.43], [5.91, 8.86, 44.35], [1.69, 7.29, 44.23], [3.77, 7.31, 42.94], [5.12, 8.87, 42.46], [0.5, 7.31, 41.98], [2.58, 7.32, 40.7], [4.34, 8.88, 40.58], [1.34, 8.87, 39.52], [5.57, 7.31, 39.39], [3.46, 7.32, 38.09], [2.1, 8.89, 37.63], [0.75, 7.3, 37.16], [4.57, 7.31, 35.9], [2.82, 8.89, 35.73], [5.69, 8.88, 34.78], [1.38, 7.33, 34.76]], "largest_force_eV_per_A": 0.048}, "notes_on_the_results": {"warnings": ["The joined cell has rearranged, moving an atom of Ag in AgGaSe₂ by 2.3 Å, and another search could end elsewhere.", "The crystals have begun to react or mix, and the values include that. These atoms have lost at least half of their shortest bonds to their own crystal, and are bonded to the other: 1 Ag of AgGaSe₂ (from Se to O)."]}, "run_times": ["structure search with the learned potential PET-MAD and D3 (192 atoms): 808 s on 16 vCPUs (AMD EPYC).", "r²SCAN+rVV10 potentials and edges of a bulk crystal in our DFT code, 2 runs (8 to 14 atoms): 7 to 17 s each on 16 vCPUs (Intel Xeon).", "HSE06 band edges of a bulk crystal in our DFT code, 2 runs (8 to 14 atoms): 13 to 15 s each on 16 vCPUs (AMD EPYC).", "r²SCAN+rVV10 relaxation of a slab in our DFT code, 7 runs (80 to 192 atoms): 171 to 1,457 s each on 16 vCPUs (AMD EPYC, Intel Xeon).", "r²SCAN+rVV10 single point of a slab in our DFT code, 7 runs (80 to 192 atoms): 79 to 738 s each on 16 vCPUs (Intel Xeon)."]}